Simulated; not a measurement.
{"series": "Pairs of a vacancy of In with a defect on a site of In in In0.5Ga0.5As ordered in (001) planes, at the charge -2", "what_changes": "the partner", "about": "These values are gathered from the members' own records, and the series may have further members that aren't given here. A pair of members is compared in the methods that have both. The methods disagree on it if two put it in opposite orders, each by more than any stated margin, and it's otherwise too close to tell if one is within that margin. Signs are counted likewise. A percentage is null where the mean size is within the margin. Agreement between methods doesn't show that they're right.", "quantities": [{"quantity": "the relaxation volume with the Fermi level tied to the valence band's edge, in Å³", "methods_and_checks": ["Plane-wave PAW DFT, from supercells' stresses, with each method on its own lattice. Against measurements, and as a share of their mean size, HSE06 missed the volumes of 12 dopants in Si, Ge, GaAs and diamond by 20% on average, the pressure shifts of 16 levels in Si, Ge, GaAs and InP by 19%, and the traceless dipoles of 6 defects in Si and diamond by 26%, with every clear sign right. Most of those levels' shifts are largely the band's own. No other host was checked, and so no oxide or nitride."], "members": [{"member": "Si on a site of In", "HSE06": -41.0, "DD-r²SCAN": -40.0, "r²SCAN": -41.1}, {"member": "Sn on a site of In", "HSE06": -26.1, "DD-r²SCAN": -25.2, "r²SCAN": -26.1}], "agreement": {"margin": 0.7, "all methods": {"on_each_member's_sign": {"agree": 2, "disagree": 0}, "on_each_pair's_order": {"agree": 1, "disagree": 0}}, "DD-r²SCAN against HSE06": {"on_each_member's_sign": {"agree": 2, "disagree": 0}, "on_each_pair's_order": {"agree": 1, "disagree": 0}, "mean_difference": 0.95, "mean_absolute_difference_as_percent_of_the_mean_size": 2.8, "mean_absolute_difference_in_changes_between_members_as_percent_of_their_mean_size": 0.7}, "r²SCAN against HSE06": {"on_each_member's_sign": {"agree": 2, "disagree": 0}, "on_each_pair's_order": {"agree": 1, "disagree": 0}, "mean_difference": -0.05, "mean_absolute_difference_as_percent_of_the_mean_size": 0.1, "mean_absolute_difference_in_changes_between_members_as_percent_of_their_mean_size": 0.7}}}]}